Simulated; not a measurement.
{"formula": "CaIr6Al12", "space_group": "R-3m", "property": "plasma frequency and Fermi velocity", "method": {"name": "r²SCAN", "program": "The DFT code and BoltzTraP2 26.3.1", "known_error": "In our tests on 28 metals, its plasma frequencies missed the measured ones by 13% in the median and were mostly too high, most of all in the magnets Fe and FeSn, at 1.7 and 2.6 times the measured."}, "notes": ["BoltzTraP2 interpolated the bands from 1335 irreducible k-points. The sums over the Fermi surface are at 300 K, without spin–orbit coupling. The plasma frequency is Drude's, unscreened. All electrons are taken to have one mean free path λ, which isn't calculated. Correlations that make electrons heavier are left out."], "structure": {"cell": {"a": 11.442, "c": 8.463}, "sites": [["Ca", "3a", 0, 0, 0], ["Ir", "18h", 0.1369, 0.8631, 0.594], ["Al", "18g", 0.38, 0, 0.5], ["Al", "18h", 0.0938, 0.9062, 0.3191]], "relaxed_in": "r²SCAN", "starting_structure": "a guess, made by putting other elements into a known structure and scaling its cell"}, "values": {"plasma_frequency_eV": 3.55, "rms_fermi_velocity_1e5_m_per_s": 5.18, "resistivity_times_mean_free_path_1e-16_ohm_m2": 22.8, "lowest_plasma_frequency_eV": 3.31, "highest_plasma_frequency_eV": 3.66, "resistivity_times_mean_free_path_along_best_axis_1e-16_ohm_m2": 22.4, "resistivity_times_mean_free_path_along_worst_axis_1e-16_ohm_m2": 22.9}, "ground_state": {"method": "r²SCAN", "program": "dft", "energy_above_hull_meV_per_atom": 121, "magnetic_order": "none"}, "notes_on_the_results": {"notes": ["The plasma frequency is 3.66 eV in the ab plane and 3.31 along c, with a root mean square of 3.55. On their own k-mesh, these sums have 0.30 states per eV and atom at the Fermi level.", "The resistivity times λ is 22.9 × 10⁻¹⁶ Ω m² in the ab plane and 22.4 along c, with a harmonic mean of 22.8."]}, "run_times": {"this_property": ["r²SCAN single point with band energies, 10 runs (19 atoms, 175 k-points): from 8 s (bands at 34 k-points) to 69 s (bands at 668 k-points) on 16 vCPUs (AMD EPYC), summing to 5.1 min.", "BoltzTraP2, band interpolation and Boltzmann transport, 5 runs (19 atoms, 8 bands): from 3 s (34 irreducible k-points) to 12 s (1,335 irreducible k-points) on 4 vCPUs (AMD EPYC), summing to 28 s.", "Together these used 84 vCPU-minutes."]}}